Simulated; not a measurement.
{"material": "Cmc2₁ Ge₂ON₂(110) on Cm InGa₃N₄(010) [wurtzite (11-20)]", "family": "junctions of semiconductors and insulators", "design": {"substrate": "InGa3N4", "film": "Ge2ON2", "fit": 1}, "method": "One abrupt interface between two stoichiometric slabs in vacuum, at 0 K, with the film strained to the substrate. Indices are on the axes of each space group's standard setting. Each crystal was relaxed beforehand in r²SCAN+rVV10 in VASP. The learned potential PET-MAD ranked its faces and endings, and with D3 chose the arrangement, and but for magnetic metals and some other magnets set the film's thinning and inner displacements and each slab's far face, which DFT holds as they are. r²SCAN+rVV10 in our DFT code (PAW, 480 eV, dipole correction) relaxed up to 6 Å on each side of the interface, and the same atoms of each slab alone, for up to three pairs of endings. The values are those of the pair with the highest work of separation less the cost of its two cuts, which is the potential's less what the bare slabs gain in DFT. Band edges are those of the unstrained bulk crystals in HSE06, plus any spin–orbit shift from r²SCAN in VASP, lined up by the atoms' potentials in each slab's middle, and followed to the interface along any field there.", "check_against_measurements": {"summary": "The valence offsets were compared with published measurements on 103 pairs, whatever face was measured, and the conduction offsets on 40, many of them derived from measured gaps. They were 0.91 and 0.93 eV off (root mean square). Half of the valence offsets were within 0.38 eV, but 19 missed by over 1 eV, and the worst by 3.9 eV. Sorted afterwards, those with a face that is said to be made neutral by a partly filled plane, or with a warning of a field, did no better than predicting no change, and those with a gap of over 6 eV were about 1.2 eV off. The work and the dipole are unchecked. About a fifth of the library was added after this comparison: most of its magnets, ordered alloys and semimetals, every crystal of over 24 atoms, and those with Pr, Nd or a noble gas.", "properties": {"valence offset": {"bar": "missed, with a mean error in a change of 0.92 eV, against a bar of 0.35 and 1.76 for predicting no change", "least_change_taken_as_resolved": "0.95 eV"}, "conduction offset": {"bar": "missed, with a mean error in a change of 0.70 eV, against a bar of 0.35 and 1.42 for predicting no change", "least_change_taken_as_resolved": "0.95 eV"}}}, "known_limit": "Our DFT code often warns that a k-mesh, which is shifted off Γ, lacks the crystal's symmetry. For 107 bulk crystals with that warning, the HSE06 gaps were within 0.1 eV of VASP's. Its effect on the slabs is untested.", "warnings": ["InGa₃N₄ is a small ordered cell, which stands for a crystal whose mixed atoms are usually disordered. Its gap and band edges may differ from a random one's by a few tenths of an eV.", "Nothing tests how far the two crystals would react in time, or whether this interface could be grown. Other faces, endings or oxygen contents can give very different values."], "substrate": {"formula": "InGa3N4", "space_group": "Cm", "lattice_lengths_A": [12.058, 3.263, 5.677], "face": "(010)", "cells_in_the_ending": 1, "outer_planes_before_relaxing": "InGa₃N₄, InGa₃N₄ at 1.6 Å", "on_the_relaxed_bare_face": "each element's outermost atom lies at a depth of 0.0 Å for N, 0.1 Å for In and 0.4 Å for Ga", "hse06_gap_eV": 2.19, "r2scan_rvv10_gap_without_spin_orbit_coupling_eV": 1.36, "spin_orbit_coupling_included": true, "bare_ionisation_energy_eV": 6.17, "bare_electron_affinity_eV": 3.99}, "film": {"formula": "Ge2ON2", "space_group": "Cmc2_1", "lattice_lengths_A": [9.301, 5.747, 5.109], "face": "(110)", "cells_in_the_ending": 1, "outer_planes_before_relaxing": "GeN, O at 0.4 Å, GeN at 1.4 Å, GeN at 1.9 Å", "on_the_relaxed_bare_face": "each element's outermost atom lies at a depth of 0.0 Å for N, 0.4 Å for O and 0.5 Å for Ge", "note": "The lattice lengths are the unstrained crystal's, and the bare levels the strained film's.", "hse06_gap_eV": 4.46, "r2scan_rvv10_gap_without_spin_orbit_coupling_eV": 3.38, "spin_orbit_coupling_included": true, "bare_ionisation_energy_eV": 8.09, "bare_electron_affinity_eV": 3.64}, "fit": "2 cells of Ge₂ON₂(110) on 1 of InGa₃N₄(010), with [1-10] along [001], in 60.5 Å² and 192 atoms; the film is strained by +4.5% and +3.7% in the plane and −2.2% along its normal", "values": {"valence_offset_eV": -1.48, "conduction_offset_eV": 0.79, "work_of_separation_J_per_m2": 2.56, "shortest_distance_across_A": 1.85, "interface_dipole_eV": 0.44, "alignment": "straddling (type I), with the lower conduction edge in InGa₃N₄ and the higher valence edge in InGa₃N₄"}, "standard_errors": {}, "definitions": {"valence_offset_eV": "The film's valence edge less the substrate's.", "conduction_offset_eV": "The film's conduction edge less the substrate's.", "work_of_separation_J_per_m2": "The energy to part the interface into two relaxed slabs, with the film still strained.", "shortest_distance_across_A": "The shortest distance between an atom of the substrate and one of the film.", "interface_dipole_eV": "How far joining raises the film's levels against the substrate's, from where a common vacuum level puts them."}, "search": ["the learned potential PET-MAD, with D3's dispersion, relaxed 32 placings, and has a work of separation of 2.48 J/m² for this one", "InGa₃N₄ ends, before relaxing and in one cell of its face, in InGa₃N₄, InGa₃N₄ at 1.6 Å", "Ge₂ON₂ ends, before relaxing and in one cell of its face, in GeN, O at 0.4 Å, GeN at 1.4 Å, GeN at 1.9 Å", "InGa₃N₄'s indices are on its ordered cell's axes, and its (010) is the (11-20) face of its parent wurtzite"], "other_endings": [], "bonding": "shortest distance across 1.85 Å (Ge–N, the film's atom first); contacts within 1.17 times their covalent radii and 0.7 Å of both atoms' shortest: Ge–N 3.3 per nm² at 1.85 Å, N–Ga 3.3 per nm² at 1.96 Å, O–In 1.7 per nm² at 2.25 Å", "structure": {"cell_A": [[5.677, 0.0, 0.0], [0.051, 10.665, 0.0], [0.0, 0.0, 53.76]], "symbols": "In Ga Ga Ga N N N N In Ga Ga Ga N N N N In Ga Ga Ga N N N N In Ga Ga Ga N N N N In Ga Ga Ga N N N N In Ga Ga Ga N N N N In Ga Ga Ga N N N N In Ga Ga Ga N N N N In Ga Ga Ga N N N N In Ga Ga Ga N N N N In Ga Ga Ga N N N N In Ga Ga Ga N N N N In Ga Ga Ga N N N N In Ga Ga Ga N N N N N Ge O N Ge Ge N O Ge N N Ge O N Ge Ge N O Ge N N Ge O N Ge Ge N O Ge N N Ge O N Ge Ge N O Ge N N Ge O N Ge Ge N O Ge N N Ge O N Ge Ge N O Ge N N Ge O N Ge Ge N O Ge N N Ge O N Ge Ge N O Ge N", "substrate_atoms": 112, "positions_from_the_learned_potential_A": [[2.76, 5.26, 6.83], [1.18, 2.55, 7.14], [2.64, 10.59, 7.11], [1.16, 7.87, 7.19], [2.9, 3.23, 6.89], [0.99, 0.77, 6.68], [2.8, 8.75, 7.02], [0.87, 6.09, 6.84], [5.63, 0.02, 8.36], [3.83, 8.04, 8.49], [5.7, 5.36, 8.42], [3.82, 2.66, 8.47], [5.69, 8.57, 8.55], [3.92, 6.1, 8.39], [0.02, 3.35, 8.49], [3.65, 0.7, 8.5], [2.88, 5.35, 10.08], [0.97, 2.7, 10.15], [2.79, 0.01, 10.14], [0.98, 7.96, 10.16], [2.87, 3.22, 10.13], [1.02, 0.77, 10.07], [2.85, 8.67, 10.15], [0.86, 6.0, 10.11], [0.0, 0.0, 11.75], [3.82, 8.04, 11.75], [5.67, 5.35, 11.75], [3.78, 2.62, 11.75], [0.04, 8.54, 11.75], [3.91, 6.12, 11.75], [5.66, 3.35, 11.75], [3.67, 0.67, 11.75], [2.87, 5.33, 13.38], [0.95, 2.71, 13.38], [2.81, 0.02, 13.38], [0.97, 7.96, 13.38], [2.86, 3.21, 13.38], [1.05, 0.78, 13.38], [2.85, 8.68, 13.38], [0.86, 6.0, 13.38], [0.0, 0.0, 15.01], [3.82, 8.04, 15.01], [5.67, 5.35, 15.01], [3.78, 2.62, 15.01], [0.04, 8.54, 15.01], [3.91, 6.12, 15.01], [5.66, 3.35, 15.01], [3.67, 0.67, 15.01], [2.87, 5.33, 16.64], [0.95, 2.71, 16.64], [2.81, 0.02, 16.64], [0.97, 7.96, 16.64], [2.86, 3.21, 16.64], [1.05, 0.78, 16.64], [2.85, 8.68, 16.64], [0.86, 6.0, 16.64], [0.0, 0.0, 18.27], [3.82, 8.04, 18.27], [5.67, 5.35, 18.27], [3.78, 2.62, 18.27], [0.04, 8.54, 18.27], [3.91, 6.12, 18.27], [5.66, 3.35, 18.27], [3.67, 0.67, 18.27], [2.87, 5.33, 19.9], [0.95, 2.71, 19.9], [2.81, 0.02, 19.9], [0.97, 7.96, 19.9], [2.86, 3.21, 19.9], [1.05, 0.78, 19.9], [2.85, 8.68, 19.9], [0.86, 6.0, 19.9], [0.0, 0.0, 21.54], [3.82, 8.04, 21.54], [5.67, 5.35, 21.54], [3.78, 2.62, 21.54], [0.04, 8.54, 21.54], [3.91, 6.12, 21.54], [5.66, 3.35, 21.54], [3.67, 0.67, 21.54], [2.87, 5.33, 23.17], [0.95, 2.71, 23.17], [2.81, 0.02, 23.17], [0.97, 7.96, 23.17], [2.86, 3.21, 23.17], [1.05, 0.78, 23.17], [2.85, 8.68, 23.17], [0.86, 6.0, 23.17], [0.01, 0.01, 24.83], [3.82, 8.06, 24.79], [5.66, 5.34, 24.79], [3.79, 2.64, 24.79], [5.72, 8.55, 24.75], [3.9, 6.12, 24.83], [5.66, 3.35, 24.75], [3.67, 0.68, 24.81], [2.82, 5.34, 26.44], [0.93, 2.74, 26.42], [2.79, 0.03, 26.42], [0.95, 8.0, 26.41], [2.82, 3.23, 26.39], [1.04, 0.8, 26.5], [2.83, 8.69, 26.4], [0.83, 6.04, 26.44], [0.07, 10.62, 28.12], [3.88, 8.09, 27.99], [5.62, 5.27, 27.96], [3.82, 2.75, 27.99], [5.68, 8.58, 27.9], [3.8, 6.1, 28.2], [5.59, 3.41, 27.85], [3.62, 0.75, 28.08], [4.6, 0.93, 47.08], [4.95, 2.54, 46.6], [0.87, 3.21, 46.64], [3.67, 3.62, 45.95], [3.89, 0.11, 45.65], [2.11, 2.76, 45.42], [2.28, 0.94, 45.12], [5.05, 0.32, 44.29], [1.09, 0.09, 43.97], [1.5, 3.6, 43.91], [1.33, 0.94, 42.35], [1.72, 2.75, 42.29], [3.41, 3.09, 41.9], [0.54, 3.59, 41.14], [0.73, 0.08, 40.83], [4.63, 2.76, 40.65], [4.83, 0.93, 40.34], [1.97, 0.42, 39.61], [3.65, 0.09, 39.19], [4.02, 3.6, 39.13], [3.87, 0.94, 37.57], [4.26, 2.75, 37.51], [0.28, 3.09, 37.12], [3.08, 3.59, 36.36], [3.27, 0.08, 36.05], [1.49, 2.76, 35.87], [1.69, 0.93, 35.56], [4.51, 0.42, 34.83], [0.51, 0.09, 34.41], [0.86, 3.61, 34.37], [0.74, 0.94, 32.79], [1.07, 2.77, 32.75], [2.78, 3.05, 32.43], [5.55, 3.6, 31.6], [0.02, 0.08, 31.36], [3.94, 2.77, 31.13], [4.13, 0.92, 30.89], [1.21, 0.4, 29.96], [3.01, 0.03, 29.68], [3.22, 3.56, 29.66], [4.62, 6.26, 47.08], [4.98, 7.87, 46.6], [0.9, 8.55, 46.64], [3.69, 8.95, 45.95], [3.92, 5.45, 45.65], [2.14, 8.09, 45.42], [2.3, 6.27, 45.12], [5.08, 5.65, 44.29], [1.12, 5.42, 43.97], [1.53, 8.93, 43.91], [1.36, 6.27, 42.35], [1.74, 8.08, 42.29], [3.44, 8.42, 41.9], [0.56, 8.92, 41.14], [0.76, 5.41, 40.83], [4.65, 8.09, 40.65], [4.86, 6.26, 40.34], [1.99, 5.76, 39.61], [3.67, 5.43, 39.19], [4.05, 8.94, 39.13], [3.9, 6.27, 37.57], [4.28, 8.08, 37.51], [0.3, 8.42, 37.12], [3.1, 8.92, 36.36], [3.3, 5.41, 36.05], [1.51, 8.09, 35.87], [1.72, 6.26, 35.56], [4.53, 5.76, 34.83], [0.54, 5.43, 34.41], [0.87, 8.94, 34.37], [0.78, 6.26, 32.76], [1.09, 8.09, 32.75], [2.78, 8.44, 32.42], [5.56, 8.93, 31.62], [0.05, 5.42, 31.29], [3.94, 8.1, 31.14], [4.09, 6.23, 30.98], [1.16, 5.7, 29.82], [3.02, 5.37, 29.71], [3.28, 8.9, 29.66]], "relaxed_positions_A": [[2.76, 5.26, 6.83], [1.18, 2.55, 7.14], [2.64, 10.59, 7.11], [1.16, 7.87, 7.19], [2.9, 3.23, 6.89], [0.99, 0.77, 6.68], [2.8, 8.75, 7.02], [0.87, 6.09, 6.84], [5.63, 0.02, 8.36], [3.83, 8.04, 8.49], [5.7, 5.36, 8.42], [3.82, 2.66, 8.47], [5.69, 8.57, 8.55], [3.92, 6.1, 8.39], [0.02, 3.35, 8.49], [3.65, 0.7, 8.5], [2.88, 5.35, 10.08], [0.97, 2.7, 10.15], [2.79, 0.01, 10.14], [0.98, 7.96, 10.16], [2.87, 3.22, 10.13], [1.02, 0.77, 10.07], [2.85, 8.67, 10.15], [0.86, 6.0, 10.11], [0.0, 0.0, 11.75], [3.82, 8.04, 11.75], [5.67, 5.35, 11.75], [3.78, 2.62, 11.75], [0.04, 8.54, 11.75], [3.91, 6.12, 11.75], [5.66, 3.35, 11.75], [3.67, 0.67, 11.75], [2.87, 5.33, 13.38], [0.95, 2.71, 13.38], [2.81, 0.02, 13.38], [0.97, 7.96, 13.38], [2.86, 3.21, 13.38], [1.05, 0.78, 13.38], [2.85, 8.68, 13.38], [0.86, 6.0, 13.38], [0.0, 0.0, 15.01], [3.82, 8.04, 15.01], [5.67, 5.35, 15.01], [3.78, 2.62, 15.01], [0.04, 8.54, 15.01], [3.91, 6.12, 15.01], [5.66, 3.35, 15.01], [3.67, 0.67, 15.01], [2.87, 5.33, 16.64], [0.95, 2.71, 16.64], [2.81, 0.02, 16.64], [0.97, 7.96, 16.64], [2.86, 3.21, 16.64], [1.05, 0.78, 16.64], [2.85, 8.68, 16.64], [0.86, 6.0, 16.64], [0.0, 0.0, 18.27], [3.82, 8.04, 18.27], [5.67, 5.35, 18.27], [3.78, 2.62, 18.27], [0.04, 8.54, 18.27], [3.91, 6.12, 18.27], [5.66, 3.35, 18.27], [3.67, 0.67, 18.27], [2.87, 5.33, 19.9], [0.95, 2.71, 19.9], [2.81, 0.02, 19.9], [0.97, 7.96, 19.9], [2.86, 3.21, 19.9], [1.05, 0.78, 19.9], [2.85, 8.68, 19.9], [0.86, 6.0, 19.9], [0.0, 0.0, 21.54], [3.82, 8.04, 21.54], [5.67, 5.35, 21.54], [3.78, 2.62, 21.54], [0.04, 8.54, 21.54], [3.91, 6.12, 21.54], [5.66, 3.35, 21.54], [3.67, 0.67, 21.54], [2.87, 5.33, 23.17], [0.95, 2.71, 23.17], [2.81, 0.02, 23.17], [0.97, 7.96, 23.17], [2.86, 3.21, 23.17], [1.05, 0.78, 23.17], [2.85, 8.68, 23.17], [0.86, 6.0, 23.17], [0.01, 0.01, 24.82], [3.82, 8.06, 24.79], [5.66, 5.34, 24.78], [3.78, 2.64, 24.79], [5.72, 8.55, 24.75], [3.9, 6.12, 24.84], [5.65, 3.35, 24.75], [3.67, 0.68, 24.81], [2.81, 5.34, 26.44], [0.93, 2.73, 26.41], [2.79, 0.02, 26.41], [0.95, 8.01, 26.41], [2.82, 3.23, 26.39], [1.03, 0.8, 26.5], [2.83, 8.69, 26.4], [0.82, 6.04, 26.44], [0.07, 10.62, 28.12], [3.88, 8.09, 27.99], [5.6, 5.26, 27.93], [3.82, 2.74, 27.99], [5.68, 8.58, 27.91], [3.79, 6.1, 28.2], [5.59, 3.41, 27.85], [3.62, 0.75, 28.08], [4.62, 0.92, 47.09], [4.97, 2.53, 46.61], [0.9, 3.2, 46.65], [3.69, 3.61, 45.96], [3.91, 0.1, 45.66], [2.14, 2.75, 45.43], [2.3, 0.93, 45.14], [5.08, 0.31, 44.3], [1.12, 0.08, 43.98], [1.53, 3.59, 43.92], [1.35, 0.93, 42.36], [1.74, 2.74, 42.3], [3.44, 3.08, 41.91], [0.56, 3.58, 41.15], [0.76, 0.07, 40.84], [4.65, 2.75, 40.66], [4.86, 0.92, 40.36], [1.99, 0.41, 39.62], [3.67, 0.08, 39.2], [4.05, 3.59, 39.14], [3.9, 0.93, 37.58], [4.28, 2.74, 37.52], [0.3, 3.08, 37.13], [3.1, 3.58, 36.37], [3.3, 0.07, 36.06], [1.51, 2.75, 35.88], [1.72, 0.92, 35.58], [4.53, 0.41, 34.84], [0.54, 0.08, 34.42], [0.88, 3.6, 34.38], [0.74, 0.93, 32.8], [1.08, 2.76, 32.75], [2.79, 3.06, 32.44], [5.55, 3.59, 31.62], [0.02, 0.07, 31.37], [3.94, 2.77, 31.13], [4.13, 0.91, 30.9], [1.21, 0.41, 29.98], [3.01, 0.03, 29.69], [3.23, 3.56, 29.67], [4.65, 6.25, 47.09], [5.0, 7.86, 46.61], [0.92, 8.54, 46.65], [3.72, 8.94, 45.96], [3.94, 5.44, 45.66], [2.16, 8.08, 45.43], [2.33, 6.26, 45.14], [5.1, 5.64, 44.3], [1.14, 5.41, 43.98], [1.55, 8.92, 43.92], [1.38, 6.26, 42.36], [1.77, 8.07, 42.3], [3.46, 8.41, 41.91], [0.59, 8.91, 41.15], [0.78, 5.4, 40.84], [4.68, 8.08, 40.66], [4.88, 6.25, 40.36], [2.02, 5.75, 39.62], [3.7, 5.42, 39.2], [4.07, 8.92, 39.14], [3.92, 6.26, 37.58], [4.31, 8.07, 37.52], [0.33, 8.41, 37.13], [3.13, 8.91, 36.37], [3.32, 5.4, 36.06], [1.54, 8.08, 35.88], [1.74, 6.25, 35.58], [4.56, 5.75, 34.84], [0.56, 5.42, 34.42], [0.9, 8.93, 34.38], [0.79, 6.25, 32.77], [1.1, 8.08, 32.76], [2.79, 8.45, 32.43], [5.56, 8.92, 31.64], [0.06, 5.41, 31.3], [3.95, 8.09, 31.14], [4.1, 6.23, 30.99], [1.19, 5.71, 29.86], [3.02, 5.37, 29.72], [3.28, 8.9, 29.66]], "largest_force_eV_per_A": 0.075}, "run_times": ["structure search with the learned potential PET-MAD and D3 (192 atoms): 353 s on 16 vCPUs (Intel Xeon).", "r²SCAN+rVV10 potentials and edges of a bulk crystal in our DFT code, 2 runs (8 to 10 atoms): 5 to 13 s each on 16 vCPUs (AMD EPYC).", "HSE06 band edges of a bulk crystal in our DFT code, 2 runs (8 to 10 atoms): 9 to 33 s each on 16 vCPUs (AMD EPYC, Intel Xeon).", "r²SCAN+rVV10 relaxation of a slab in our DFT code, 3 runs (80 to 192 atoms): 133 to 685 s each on 16 vCPUs (AMD EPYC, Intel Xeon).", "r²SCAN+rVV10 single point of a slab in our DFT code, 3 runs (80 to 192 atoms): 50 to 419 s each on 16 vCPUs (AMD EPYC, Intel Xeon)."]}